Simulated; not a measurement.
{"formula": "Pr2H4S", "space_group": "R-3m", "property": "orbital make-up of the electronic states", "method": {"name": "r²SCAN, with Löwdin's projections of the states", "program": "our DFT code", "known_error": "In our tests on 61 crystals, our DFT code and VASP agreed within 0.05 eV on a centre and 1 point on a share nine times in ten, but another choice of orbitals often changes a share by 10 to 60% of itself, and typically moves a centre by 0.1 eV, or by 0.3 for an early metal's d and 0.7 for a metal's p."}, "notes": ["Our DFT code projects the states on free atoms' orbitals, made orthogonal by Löwdin's method, and our own script averages over energy, so counts and shares are approximate.", "A shell's centre is the mean energy of the middle 80% of its filled states, over all its element's atoms, and its marks are the means around their 10% and 90% points. Its count includes its share of the bonds, so a formally empty shell has one too.", "Energies are from the valence-band top, and states are counted down to −12 eV, or −17 for Pr 5d and S 3p. A shell may have gaps between its marks, so its centre is a mean and needn't be a level. Weight in a distant band can pull a mark far out, and the centre too.", "The shares of the highest filled and the lowest empty state are means over any states that are degenerate with them. Those within 0.3 eV can differ, since a flatter band nearby can outweigh that state.", "The rest of the states lies in shells that aren't named, such as most elements' outer s, or in no orbital, as between the atoms. Most metals' empty p shells aren't projected on, so their neighbours' counts and shares take in part of that weight.", "The d shell of Pr is wide enough to take in part of the neighbours' states, so its weight in the filled states can be too high.", "The remaining notes are on the crystal's structure and ground state.", "Pr is calculated as trivalent, with its 4f electrons held in the core, so their moment and levels are left out. Its PAW file is pslibrary's, regenerated with an added f projector that was set by agreement with VASP.", "The gap in r²SCAN is typically 20 to 30% too narrow, by our tests."], "structure": {"cell": {"a": 3.945, "c": 21.842}, "sites": [["Pr", "6c", 0, 0, 0.2451], ["H", "6c", 0, 0, 0.1368], ["H", "6c", 0, 0, 0.4315], ["S", "3a", 0, 0, 0]], "relaxed_in": "r²SCAN", "starting_structure": "a guess, made by putting other elements into another crystal's structure, and relaxing or resizing it with learned potentials"}, "values": {"filled_shells": {"Pr 5d": {"electrons_per_atom": 1.9, "centre_eV": -3.26, "lower_mark_eV": null, "upper_mark_eV": -2.2}, "H 1s": {"electrons_per_atom": 1.2, "centre_eV": -3.24, "lower_mark_eV": -4.9, "upper_mark_eV": -1.9}, "S 3p": {"electrons_per_atom": 4.7, "centre_eV": -2.97, "lower_mark_eV": -4.3, "upper_mark_eV": -2.1}}, "shares_within_0.3_eV_of_the_valence_band_top_percent": {"H 1s": 85, "Pr 5d": 8, "S 3p": 2, "the rest": 5}, "shares_within_0.3_eV_of_the_conduction_band_bottom_percent": {"Pr 5d": 91, "S 3p": 3, "H 1s": 1, "the rest": 4}, "shares_of_the_highest_filled_state_percent": {"H 1s": 95, "S 3p": 1, "the rest": 3}, "shares_of_the_lowest_empty_state_percent": {"Pr 5d": 93, "S 3p": 3, "the rest": 4}}, "ground_state": {"method": "r²SCAN", "program": "our DFT code", "energy_above_hull_meV_per_atom": 0, "magnetic_order_without_4f_moments": "none"}, "notes_on_the_results": {"notes": ["Part of Pr 5d lies far down, among the s bands, which pull its lower mark down to −6.1 eV, so that isn't given as a value."]}, "run_times": {"this_property": ["Our DFT code, r²SCAN single point with density of states (7 atoms, 8×8×8 k-mesh, 16×16×16 k-mesh for the density of states): 10 s on 16 vCPUs (Intel Xeon)."]}}